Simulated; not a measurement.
{"formula": "BaLa5P6", "space_group": "C2/m", "property": "Bader charges", "method": {"name": "r²SCAN+rVV10, with Bader's analysis of the density", "program": "our DFT code", "known_error": "In our tests on over 100 crystals, our DFT code's and VASP's mean charges of an element differed by 0.01 e in the median, and by about 0.3 e at most, in perchlorates, where our DFT code's match a calculation with all the electrons."}, "notes": ["A Bader charge is not an oxidation state: in a salt it's usually smaller, and in an alloy it also counts how the atoms share the space.", "Our own script averages the atoms' charges, and gives any maximum of the density on a bond between two like atoms of a non-metal or metalloid to those atoms.", "Electrons between the atoms, as in an electride, count as an atom's unless the density has a maximum there."], "values": {"mean_charges_e": {"Ba": 1.31, "La": 1.71, "P": -1.65}, "mean_basin_volumes_Å3": {"Ba": 26.2, "La": 22.8, "P": 34.0}}, "structure": {"cell": {"a": 7.503, "b": 13.001, "c": 7.487, "beta": 109.55}, "sites": [["Ba", "2a", 0, 0, 0], ["La", "2d", 0, 0.5, 0.5], ["La", "4g", 0, 0.3325, 0], ["La", "4h", 0, 0.1649, 0.5], ["P", "4i", 0.2625, 0, 0.7417], ["P", "8j", 0.2394, 0.3256, 0.7426]], "relaxed_in": "r²SCAN+rVV10", "starting_structure": "a guess, made by putting other elements into a known structure and scaling its cell"}, "ground_state": {"method": "r²SCAN+rVV10", "program": "our DFT code", "energy_above_hull_meV_per_atom": 86, "magnetic_order": "none"}, "run_times": {"this_property": ["Our DFT code, r²SCAN+rVV10 single point with Bader charges (12 atoms, 288 k-points): 22 s on 16 vCPUs (AMD EPYC)."]}}